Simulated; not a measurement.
{"property": "segregation of a dopant, solute or vacancy to a planar fault", "host": "Si", "host_structure": "diamond-cubic", "fault": "intrinsic stacking fault on (1 1 1)", "guest": "interstitial O, neutral", "series": ["Interstitials at the intrinsic stacking fault on (1 1 1) in diamond-cubic Si"], "definition": "A segregation energy is that of the cell with the guest at a site, less that with it at the reference, 12.5 Å from the fault's middle. A negative one means that the fault binds the guest. The record is for this charge alone, which needn't be the stable one.", "method": "r²SCAN in VASP 6.6.1, with plane waves and PAW, in a fixed periodic cell of 192 sites, in which the faults lie 25 Å apart and the guest 13.3 Å from its images. The learned potential PET-MAD, which knows no charge, relaxed 17 starts, in the empty spheres and bonds near the fault and far from it. r²SCAN relaxed every atom from 4 starts, among them the potential's lowest forms, shaken and without symmetry. It took the PAW files Si and O, and our own optimiser moved the atoms. Any Bader charges are critic2's, on VASP's grid, and any moments are within the PAW spheres. The plane waves had a cutoff of 500 eV, with Gaussian smearing of 0.01 eV, and energies are taken to zero width. The k-mesh was 2×2×1, shifted off Γ. Each final structure was run with and without spin, unless it had closed shells and a gap of over 0.4 eV, and the lower state kept. HSE06 and PBEsol repeated the main sites as single points on r²SCAN's structures, at 500 and 500 eV. The structures were scaled by 0.999 for PBEsol, which brings the pure host to that functional's own volume. HSE06 began from r²SCAN's spin, at the one k-point (¼, ¼, ¼) and with a coarser grid for the orbitals, and its energies add r²SCAN's change from those to its own mesh and grid. There is no spin–orbit coupling, and no vibration or temperature. Neighbours are listed out to 2.87 Å, or to 1.22 times the nearest one's distance if that is more. The clean fault's and the perfect crystal's values are from smaller cells, with their own meshes and cutoffs.", "known_errors": "No segregation energy has been checked against a measurement. Wider or longer cells moved ten guests' energies by 0.003 eV (3%) on average, and at most by 0.019. A search with about three times the starts, and harder shakes, changed one of 32 cases drawn at random by over 0.01 eV: an interstitial H, by 0.08. None of those guests had a lone pair. Any checks and tests that are quoted were made in another program, our DFT code, on like cells. On 33 cases in semiconductors, the two programs' segregation energies differed on average by 0.005 eV (2%) in r²SCAN and 0.004 (2%) in HSE06, and at most by 0.04 of 1.5 eV.", "segregation_energy_on_the_lowest_site_found_in_the_fault's_own_layers_eV": {"r2SCAN": -0.02, "HSE06": -0.01, "PBEsol": -0.006}, "agreement": "A method is within 0.01 of zero, so the sign is unsure. They span 0.014, or 117% of their mean size.", "sites": [{"height_ang": -0.02, "segregation_energy_eV": {"r2SCAN": -0.02, "HSE06": -0.01, "PBEsol": -0.006}, "r2SCAN": {"neighbours_ang": "2 Si at 1.610", "bader_charge_e": -1.7, "gap_on_a_mesh_that_misses_the_band_edges_eV": 1.07}}, {"height_ang": -1.59, "segregation_energy_eV": {"r2SCAN": -0.013}, "r2SCAN": {"neighbours_ang": "2 Si at 1.607", "bader_charge_e": -1.7, "gap_on_a_mesh_that_misses_the_band_edges_eV": 1.01}}, {"height_ang": -3.01, "segregation_energy_eV": {"r2SCAN": -0.014}, "r2SCAN": {"neighbours_ang": "2 Si at 1.611", "bader_charge_e": -1.7, "gap_on_a_mesh_that_misses_the_band_edges_eV": 1.04}}, {"height_ang": 12.49, "role": "the reference", "stands_at_eV": 0.0, "r2SCAN": {"neighbours_ang": "2 Si at 1.609", "gap_on_a_mesh_that_misses_the_band_edges_eV": 1.01}}], "relaxation_volume_at_the_reference_from_the_cell's_pressure_r2SCAN_ang3": 12.5, "clean_fault_r2SCAN": {"energy_mJ_per_m2": 55.2, "expansion_along_the_normal_ang": 0.042, "volume_for_each_site_ang3": 20.16}, "perfect_crystal_r2SCAN": {"space_group": "Fd-3m (227)", "unstrained_cell_to_which_the_indices_refer": {"a_ang": 5.44, "b_ang": 5.44, "c_ang": 5.44, "alpha": 90.0, "beta": 90.0, "gamma": 90.0}, "bulk_modulus_at_fixed_shape_and_sites_GPa": 98, "unstrained_gap_on_its_own_denser_mesh_eV": 0.78}, "structures_r2SCAN": {"about": "The atoms are those nearest the guest, in Å from it, with z along the fault's normal.", "cell_ang": [[11.54, -6.663, 0.0], [0.0, 13.325, 0.0], [0.0, 0.0, 25.168]], "at_a_height_of_-0.02_ang": ["O 0.000 0.000 0.000", "Si 1.350 -0.712 -0.513", "Si -1.282 0.807 0.545", "Si -3.005 -0.477 -0.356", "Si 1.097 -2.844 0.392", "Si 1.122 -0.571 -2.846", "Si -1.008 2.939 -0.358", "Si -1.040 0.677 2.878", "Si 3.056 0.591 0.395", "Si -0.866 0.574 -3.475", "Si 0.943 -0.471 3.513", "Si -0.905 -3.812 -0.390", "Si -2.839 -2.696 0.425", "Si -2.830 -0.504 -2.722", "Si 0.989 -2.711 2.758", "Si -0.912 2.815 -2.725", "Si 2.905 0.612 2.761", "Si 0.983 3.923 0.426", "Si 2.916 2.808 -0.391"], "at_the_reference": ["O 0.000 0.000 0.000", "Si -1.301 -0.718 0.618", "Si 1.322 0.797 -0.453", "Si -1.050 -2.850 -0.277", "Si 1.097 0.672 -2.766", "Si -3.015 0.575 -0.278", "Si 3.031 -0.487 0.467", "Si 1.054 2.917 0.468", "Si -1.047 -0.567 2.930", "Si -0.943 -2.710 -2.633", "Si 0.995 -1.594 -3.422", "Si -2.850 0.596 -2.634", "Si -0.915 1.717 -3.423", "Si 2.888 -2.709 -0.306", "Si 0.953 -3.828 0.490", "Si -0.937 3.914 -0.306", "Si -2.871 2.798 0.491", "Si 2.880 -0.506 2.822", "Si 0.948 -1.628 3.608", "Si 0.968 2.803 2.824", "Si -0.969 1.691 3.610"]}, "run_times": ["r²SCAN relaxation of the perfect crystal, in VASP (2 atoms): 40 s on 16 vCPUs (AMD EPYC).", "r²SCAN relaxation of a fault, with single points of it and of the perfect crystal, in VASP (16 atoms): 158 s on 32 vCPUs (AMD EPYC).", "a search of a guest's sites and forms on the learned potential PET-MAD (192 atoms): 126 s on 16 vCPUs (AMD EPYC).", "r²SCAN runs of the wide cell without a guest, in VASP, 2 runs (192 atoms): 776 to 1,831 s each on 32 vCPUs (AMD EPYC).", "r²SCAN relaxation and single point of a guest at one site, in VASP, 4 runs (193 atoms): 6,287 to 9,999 s each on 32 vCPUs (AMD EPYC).", "HSE06 single points on r²SCAN's structures, in VASP, 2 runs (193 atoms): 1,324 to 1,498 s each on 32 vCPUs (AMD EPYC).", "PBEsol search for the perfect crystal's volume, in VASP (2 atoms): 10 s on 16 vCPUs (Intel Xeon).", "PBEsol single points on r²SCAN's structures, in VASP, 2 runs (193 atoms): 584 to 618 s each on 32 vCPUs (AMD EPYC, Intel Xeon)."]}